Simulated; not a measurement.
{"material": "P3₁21 GeO₂(10-10) on Cmce BaSiN₂(010)", "family": "junctions of semiconductors and insulators", "design": {"substrate": "BaSiN2", "film": "GeO2 P3_121", "fit": 1}, "method": "One abrupt interface between two stoichiometric slabs in vacuum, at 0 K, with the film strained to the substrate. Indices are on the axes of each space group's standard setting. Each crystal was relaxed beforehand in r²SCAN+rVV10 in VASP. The learned potential PET-MAD ranked its faces and endings, and with D3 chose the arrangement, and but for magnetic metals and some other magnets set the film's thinning and inner displacements and each slab's far face, which DFT holds as they are. r²SCAN+rVV10 in our DFT code (PAW, 480 eV, dipole correction) relaxed up to 6 Å on each side of the interface, and the same atoms of each slab alone, for up to three pairs of endings. The values are those of the pair with the highest work of separation less the cost of its two cuts, which is the potential's less what the bare slabs gain in DFT. Band edges are those of the unstrained bulk crystals in HSE06, plus any spin–orbit shift from r²SCAN in VASP, lined up by the atoms' potentials in each slab's middle, and followed to the interface along any field there.", "check_against_measurements": {"summary": "The valence offsets were compared with published measurements on 103 pairs, whatever face was measured, and the conduction offsets on 40, many of them derived from measured gaps. They were 0.91 and 0.93 eV off (root mean square). Half of the valence offsets were within 0.38 eV, but 19 missed by over 1 eV, and the worst by 3.9 eV. Sorted afterwards, those with a face that is said to be made neutral by a partly filled plane, or with a warning of a field, did no better than predicting no change, and those with a gap of over 6 eV were about 1.2 eV off. The work and the dipole are unchecked. About a fifth of the library was added after this comparison: most of its magnets, ordered alloys and semimetals, every crystal of over 24 atoms, and those with Pr, Nd or a noble gas.", "properties": {"valence offset": {"bar": "missed, with a mean error in a change of 0.92 eV, against a bar of 0.35 and 1.76 for predicting no change", "least_change_taken_as_resolved": "0.95 eV"}, "conduction offset": {"bar": "missed, with a mean error in a change of 0.70 eV, against a bar of 0.35 and 1.42 for predicting no change", "least_change_taken_as_resolved": "0.95 eV"}}}, "known_limit": "Our DFT code often warns that a k-mesh, which is shifted off Γ, lacks the crystal's symmetry. For 107 bulk crystals with that warning, the HSE06 gaps were within 0.1 eV of VASP's. Its effect on the slabs is untested.", "warnings": ["Nothing tests how far the two crystals would react in time, or whether this interface could be grown. Other faces, endings or oxygen contents can give very different values."], "caution": "Some of these results are doubtful; see the notes after them.", "substrate": {"formula": "BaSiN2", "space_group": "Cmce", "lattice_lengths_A": [5.599, 11.371, 7.574], "face": "(010)", "cells_in_the_ending": 1, "outer_planes_before_relaxing": "Ba₂, N₄ at 0.7 Å, Si₂ at 1.3 Å, Si₂ at 2.4 Å", "on_the_relaxed_bare_face": "each element's outermost atom lies at a depth of 0.0 Å for Ba, 0.6 Å for N and 1.2 Å for Si", "hse06_gap_eV": 4.14, "r2scan_rvv10_gap_without_spin_orbit_coupling_eV": 3.4, "spin_orbit_coupling_included": true, "bare_ionisation_energy_eV": 2.33, "bare_electron_affinity_eV": -1.81}, "film": {"formula": "GeO2", "space_group": "P3_121", "lattice_lengths_A": [4.927, 4.927, 5.651], "face": "(10-10)", "cells_in_the_ending": 1, "outer_planes_before_relaxing": "O, GeO at 0.5 Å, GeO at 1.2 Å, O at 1.6 Å", "on_the_relaxed_bare_face": "each element's outermost atom lies at a depth of 0.0 Å for O and 0.8 Å for Ge", "note": "The lattice lengths are the unstrained crystal's, and the bare levels the strained film's.", "hse06_gap_eV": 5.43, "r2scan_rvv10_gap_without_spin_orbit_coupling_eV": 4.14, "spin_orbit_coupling_included": true, "bare_ionisation_energy_eV": 10.02, "bare_electron_affinity_eV": 4.58}, "fit": "3 cells of GeO₂(10-10) on 2 of BaSiN₂(010), with [0001] along [100], in 84.8 Å² and 263 atoms; the film is strained by +2.5% and −0.9% in the plane and −0.1% along its normal", "values": {"valence_offset_eV": -3.95, "conduction_offset_eV": -2.65, "work_of_separation_J_per_m2": 1.08, "shortest_distance_across_A": 2.46, "interface_dipole_eV": 3.74, "alignment": "staggered (type II), with the lower conduction edge in GeO₂ and the higher valence edge in BaSiN₂"}, "standard_errors": {}, "definitions": {"valence_offset_eV": "The film's valence edge less the substrate's.", "conduction_offset_eV": "The film's conduction edge less the substrate's.", "work_of_separation_J_per_m2": "The energy to part the interface into two relaxed slabs, with the film still strained.", "shortest_distance_across_A": "The shortest distance between an atom of the substrate and one of the film.", "interface_dipole_eV": "How far joining raises the film's levels against the substrate's, from where a common vacuum level puts them."}, "search": ["the learned potential PET-MAD, with D3's dispersion, relaxed 32 placings of 2 pairs of endings, and has a work of separation of 1.16 J/m² for this one", "BaSiN₂ ends, before relaxing and in one cell of its face, in Ba₂, N₄ at 0.7 Å, Si₂ at 1.3 Å, Si₂ at 2.4 Å", "GeO₂ ends, before relaxing and in one cell of its face, in O, GeO at 0.5 Å, GeO at 1.2 Å, O at 1.6 Å", "GeO₂ is chiral, and the search may have laid it in either hand"], "other_endings": ["in the same DFT with GeO₂ ending in O, Ge at 0.4 Å, O at 0.7 Å, O at 1.7 Å, which ranks 0.73 J/m² behind: valence offset −4.64 eV, conduction offset −3.34 eV, dipole +2.73 eV and work of separation 0.45 J/m², with a bare ionisation energy of 9.69 eV for GeO₂ and O–Ba nearest across (its joined cell's furthest atom, of Ge, moved 1.73 Å; less sure, for a field in a slab, charge in r²SCAN's own bands, states deep in a bare slab's gap, a rearranged joined cell and a rearranged bare slab)"], "bonding": "shortest distance across 2.46 Å (O–Ba, the film's atom first); contacts within 1.17 times their covalent radii and 0.7 Å of both atoms' shortest: O–Ba 7.1 per nm² at 2.46–3.21 Å", "structure": {"cell_A": [[5.599, 0.0, 0.0], [0.0, 15.148, 0.0], [0.0, 0.0, 57.6]], "symbols": "Ba Ba N N N N Si Si Si Si N N N N Ba Ba Ba Ba N N N N Si Si Si Si N N N N Ba Ba Ba Ba N N N N Si Si Si Si N N N N Ba Ba Ba Ba N N N N Si Si Si Si N N N N Ba Ba Ba Ba N N N N Si Si Si Si N N N N Ba Ba Ba Ba N N N N Si Si Si Si N N N N Ba Ba Ba Ba N N N N Si Si Si Si N N N N Ba Ba Ba Ba N N N N Si Si Si Si N N N N Ba Ba O Ge O O O Ge Ge O O O Ge O O O Ge Ge O O O Ge O O O Ge Ge O O O Ge O O O Ge Ge O O O Ge O O O Ge Ge O O O Ge O O O Ge Ge O O O Ge O O O Ge Ge O O O Ge O O O Ge Ge O O O Ge O O O Ge Ge O O O Ge O O O Ge Ge O O O Ge O O O Ge Ge O O O Ge O O O Ge Ge O O O Ge O O O Ge Ge O O O Ge O O O Ge Ge O O O Ge O O O Ge Ge O O", "substrate_atoms": 128, "positions_from_the_learned_potential_A": [[2.8, 0.37, 7.13], [0.0, 3.43, 7.12], [2.8, 3.13, 7.83], [5.6, 0.67, 7.83], [1.4, 5.69, 7.92], [4.2, 5.69, 7.92], [2.8, 4.82, 8.4], [0.0, 6.56, 8.4], [2.8, 2.72, 9.56], [0.0, 1.09, 9.56], [4.2, 1.9, 10.12], [1.4, 1.9, 10.12], [2.8, 4.39, 10.13], [0.0, 6.99, 10.13], [2.8, 7.06, 10.85], [0.0, 4.32, 10.86], [0.0, 0.49, 12.8], [2.8, 3.3, 12.8], [0.0, 3.18, 13.52], [2.8, 0.61, 13.52], [4.2, 5.68, 13.57], [1.4, 5.68, 13.57], [0.0, 4.85, 14.11], [2.8, 6.51, 14.11], [5.6, 2.72, 15.23], [2.8, 1.06, 15.23], [1.4, 1.89, 15.78], [4.2, 1.89, 15.78], [0.0, 4.4, 15.83], [2.8, 6.96, 15.83], [5.6, 7.08, 16.54], [2.8, 4.28, 16.54], [2.8, 0.49, 18.49], [0.0, 3.3, 18.49], [2.8, 3.18, 19.2], [0.0, 0.61, 19.2], [1.4, 5.68, 19.25], [4.2, 5.68, 19.25], [2.8, 4.85, 19.8], [0.0, 6.51, 19.8], [2.8, 2.72, 20.92], [5.6, 1.06, 20.92], [4.2, 1.89, 21.46], [1.4, 1.89, 21.46], [2.8, 4.4, 21.51], [0.0, 6.96, 21.51], [2.8, 7.08, 22.23], [5.6, 4.28, 22.23], [0.01, 0.5, 24.26], [2.8, 3.24, 24.24], [5.59, 3.21, 24.85], [2.82, 0.53, 24.83], [4.19, 5.67, 24.88], [1.4, 5.67, 24.84], [0.0, 4.88, 25.46], [2.79, 6.46, 25.48], [0.01, 2.76, 26.59], [2.82, 0.96, 26.58], [1.41, 1.84, 26.94], [4.21, 1.86, 26.98], [0.03, 4.42, 27.15], [2.77, 6.9, 27.18], [5.57, 7.21, 28.17], [2.78, 4.11, 28.16], [2.8, 7.94, 7.13], [0.0, 11.01, 7.12], [2.8, 10.71, 7.83], [5.6, 8.24, 7.83], [1.4, 13.26, 7.92], [4.2, 13.26, 7.92], [2.8, 12.39, 8.4], [0.0, 14.13, 8.4], [2.8, 10.29, 9.56], [0.0, 8.66, 9.56], [4.2, 9.47, 10.12], [1.4, 9.48, 10.12], [2.8, 11.97, 10.13], [0.0, 14.56, 10.13], [2.8, 14.63, 10.85], [0.0, 11.89, 10.86], [0.0, 8.07, 12.8], [2.8, 10.87, 12.8], [0.0, 10.75, 13.52], [2.8, 8.19, 13.52], [4.2, 13.25, 13.57], [1.4, 13.25, 13.57], [0.0, 12.42, 14.11], [2.8, 14.09, 14.11], [5.6, 10.3, 15.23], [2.8, 8.64, 15.23], [1.4, 9.47, 15.78], [4.2, 9.47, 15.78], [0.0, 11.97, 15.83], [2.8, 14.54, 15.83], [5.6, 14.66, 16.54], [2.8, 11.85, 16.54], [2.8, 8.07, 18.49], [0.0, 10.87, 18.49], [2.8, 10.75, 19.2], [0.0, 8.19, 19.2], [1.4, 13.25, 19.25], [4.2, 13.25, 19.25], [2.8, 12.42, 19.8], [0.0, 14.09, 19.8], [2.8, 10.3, 20.92], [5.6, 8.64, 20.92], [4.2, 9.47, 21.46], [1.4, 9.47, 21.46], [2.8, 11.97, 21.51], [0.0, 14.54, 21.51], [2.8, 14.66, 22.23], [5.6, 11.85, 22.23], [5.59, 8.08, 24.24], [2.8, 10.8, 24.23], [5.6, 10.76, 24.87], [2.78, 8.14, 24.88], [4.21, 13.21, 24.81], [1.4, 13.22, 24.84], [5.6, 12.44, 25.45], [2.82, 14.0, 25.43], [5.58, 10.34, 26.62], [2.78, 8.57, 26.63], [1.38, 9.46, 27.06], [4.19, 9.45, 27.04], [5.58, 12.01, 27.16], [2.82, 14.44, 27.13], [0.13, 14.7, 28.32], [2.72, 11.74, 28.21], [4.86, 12.09, 50.46], [0.58, 7.77, 49.57], [2.05, 12.66, 50.48], [0.14, 9.42, 49.23], [3.07, 10.36, 49.11], [3.37, 12.01, 49.55], [4.29, 9.5, 48.22], [3.69, 12.91, 48.06], [0.95, 12.08, 48.02], [4.77, 10.2, 46.7], [0.58, 11.25, 46.55], [2.0, 10.3, 46.23], [0.17, 12.35, 45.25], [3.01, 13.07, 44.93], [2.51, 9.67, 44.68], [4.36, 12.2, 44.22], [3.84, 10.56, 43.97], [1.11, 9.81, 43.65], [4.84, 12.84, 42.67], [0.63, 8.79, 42.32], [2.02, 12.84, 41.97], [0.17, 9.82, 40.99], [3.01, 10.55, 40.67], [2.51, 12.2, 40.42], [4.36, 9.68, 39.96], [3.84, 13.08, 39.7], [1.11, 12.33, 39.38], [4.84, 10.31, 38.4], [0.63, 11.32, 38.06], [2.02, 10.32, 37.7], [0.17, 12.35, 36.73], [3.01, 13.07, 36.41], [2.51, 9.67, 36.16], [4.36, 12.22, 35.71], [3.82, 10.56, 35.4], [1.1, 9.93, 35.09], [4.9, 12.75, 34.13], [0.38, 9.12, 33.75], [1.87, 13.36, 32.97], [4.94, 10.0, 32.62], [2.82, 11.32, 31.27], [2.5, 13.12, 31.36], [3.36, 9.82, 31.91], [4.14, 13.77, 31.05], [1.51, 13.31, 30.0], [4.86, 1.99, 50.46], [0.58, 12.82, 49.57], [2.05, 2.56, 50.48], [0.14, 14.47, 49.23], [3.07, 0.26, 49.11], [3.37, 1.91, 49.55], [4.29, 14.55, 48.22], [3.69, 2.82, 48.06], [0.95, 1.98, 48.02], [4.77, 0.1, 46.7], [0.58, 1.15, 46.55], [2.0, 0.21, 46.23], [0.17, 2.25, 45.25], [3.01, 2.97, 44.93], [2.51, 14.72, 44.68], [4.36, 2.1, 44.22], [3.84, 0.46, 43.97], [1.11, 14.86, 43.65], [4.84, 2.74, 42.67], [0.63, 13.84, 42.32], [2.02, 2.74, 41.97], [0.17, 14.87, 40.99], [3.01, 0.45, 40.67], [2.51, 2.1, 40.42], [4.36, 14.73, 39.96], [3.84, 2.98, 39.7], [1.11, 2.23, 39.38], [4.84, 0.22, 38.4], [0.63, 1.22, 38.06], [2.02, 0.22, 37.7], [0.17, 2.25, 36.73], [3.01, 2.97, 36.41], [2.51, 14.72, 36.16], [4.35, 2.12, 35.71], [3.82, 0.47, 35.45], [1.05, 14.79, 35.23], [4.63, 2.92, 34.19], [0.47, 14.01, 33.81], [1.48, 2.59, 33.02], [5.22, 0.2, 33.1], [2.77, 0.82, 31.43], [1.54, 2.1, 31.33], [4.42, 0.31, 31.57], [1.9, 3.35, 30.27], [0.04, 1.22, 30.67], [4.86, 7.04, 50.46], [0.58, 2.72, 49.57], [2.05, 7.61, 50.48], [0.14, 4.37, 49.23], [3.07, 5.31, 49.11], [3.37, 6.96, 49.55], [4.29, 4.45, 48.22], [3.69, 7.87, 48.06], [0.95, 7.03, 48.02], [4.77, 5.15, 46.7], [0.58, 6.2, 46.55], [2.0, 5.26, 46.23], [0.17, 7.3, 45.25], [3.01, 8.02, 44.93], [2.51, 4.62, 44.68], [4.36, 7.15, 44.22], [3.84, 5.51, 43.97], [1.11, 4.76, 43.65], [4.84, 7.79, 42.67], [0.63, 3.74, 42.32], [2.02, 7.79, 41.97], [0.17, 4.77, 40.99], [3.01, 5.5, 40.67], [2.51, 7.15, 40.42], [4.36, 4.63, 39.96], [3.84, 8.03, 39.7], [1.11, 7.28, 39.38], [4.84, 5.26, 38.4], [0.63, 6.27, 38.06], [2.02, 5.27, 37.7], [0.17, 7.3, 36.73], [3.01, 8.02, 36.41], [2.51, 4.62, 36.16], [4.38, 7.15, 35.7], [3.83, 5.53, 35.44], [1.15, 4.7, 35.07], [4.96, 7.78, 34.15], [0.47, 3.81, 33.74], [1.94, 8.78, 32.78], [0.09, 5.09, 32.64], [3.32, 6.24, 32.05], [2.19, 7.36, 31.46], [4.82, 5.48, 31.14], [3.2, 8.63, 30.63], [0.64, 7.05, 30.8]], "relaxed_positions_A": [[2.8, 0.37, 7.13], [0.0, 3.43, 7.12], [2.8, 3.13, 7.83], [5.6, 0.67, 7.83], [1.4, 5.69, 7.92], [4.2, 5.69, 7.92], [2.8, 4.82, 8.4], [0.0, 6.56, 8.4], [2.8, 2.72, 9.56], [0.0, 1.09, 9.56], [4.2, 1.9, 10.12], [1.4, 1.9, 10.12], [2.8, 4.39, 10.13], [0.0, 6.99, 10.13], [2.8, 7.06, 10.85], [0.0, 4.32, 10.86], [0.0, 0.49, 12.8], [2.8, 3.3, 12.8], [0.0, 3.18, 13.52], [2.8, 0.61, 13.52], [4.2, 5.68, 13.57], [1.4, 5.68, 13.57], [0.0, 4.85, 14.11], [2.8, 6.51, 14.11], [5.6, 2.72, 15.23], [2.8, 1.06, 15.23], [1.4, 1.89, 15.78], [4.2, 1.89, 15.78], [0.0, 4.4, 15.83], [2.8, 6.96, 15.83], [5.6, 7.08, 16.54], [2.8, 4.28, 16.54], [2.8, 0.49, 18.49], [0.0, 3.3, 18.49], [2.8, 3.18, 19.2], [0.0, 0.61, 19.2], [1.4, 5.68, 19.25], [4.2, 5.68, 19.25], [2.8, 4.85, 19.8], [0.0, 6.51, 19.8], [2.8, 2.72, 20.92], [5.6, 1.06, 20.92], [4.2, 1.89, 21.46], [1.4, 1.89, 21.46], [2.8, 4.4, 21.51], [0.0, 6.96, 21.51], [2.8, 7.08, 22.23], [5.6, 4.28, 22.23], [0.02, 0.52, 24.22], [2.81, 3.25, 24.22], [5.6, 3.22, 24.84], [2.83, 0.54, 24.83], [4.2, 5.69, 24.9], [1.4, 5.68, 24.86], [0.01, 4.89, 25.46], [2.79, 6.47, 25.49], [0.02, 2.76, 26.58], [2.84, 0.98, 26.56], [1.42, 1.86, 26.92], [4.23, 1.87, 26.96], [0.04, 4.42, 27.15], [2.78, 6.92, 27.19], [5.58, 7.21, 28.07], [2.8, 4.13, 28.11], [2.8, 7.94, 7.13], [0.0, 11.01, 7.12], [2.8, 10.71, 7.83], [5.6, 8.24, 7.83], [1.4, 13.26, 7.92], [4.2, 13.26, 7.92], [2.8, 12.39, 8.4], [0.0, 14.13, 8.4], [2.8, 10.29, 9.56], [0.0, 8.66, 9.56], [4.2, 9.47, 10.12], [1.4, 9.48, 10.12], [2.8, 11.97, 10.13], [0.0, 14.56, 10.13], [2.8, 14.63, 10.85], [0.0, 11.89, 10.86], [0.0, 8.07, 12.8], [2.8, 10.87, 12.8], [0.0, 10.75, 13.52], [2.8, 8.19, 13.52], [4.2, 13.25, 13.57], [1.4, 13.25, 13.57], [0.0, 12.42, 14.11], [2.8, 14.09, 14.11], [5.6, 10.3, 15.23], [2.8, 8.64, 15.23], [1.4, 9.47, 15.78], [4.2, 9.47, 15.78], [0.0, 11.97, 15.83], [2.8, 14.54, 15.83], [5.6, 14.66, 16.54], [2.8, 11.85, 16.54], [2.8, 8.07, 18.49], [0.0, 10.87, 18.49], [2.8, 10.75, 19.2], [0.0, 8.19, 19.2], [1.4, 13.25, 19.25], [4.2, 13.25, 19.25], [2.8, 12.42, 19.8], [0.0, 14.09, 19.8], [2.8, 10.3, 20.92], [5.6, 8.64, 20.92], [4.2, 9.47, 21.46], [1.4, 9.47, 21.46], [2.8, 11.97, 21.51], [0.0, 14.54, 21.51], [2.8, 14.66, 22.23], [5.6, 11.85, 22.23], [5.59, 8.1, 24.21], [2.8, 10.82, 24.21], [5.6, 10.78, 24.86], [2.79, 8.14, 24.88], [4.21, 13.23, 24.81], [1.41, 13.24, 24.86], [5.6, 12.45, 25.45], [2.82, 14.02, 25.43], [5.58, 10.36, 26.6], [2.78, 8.59, 26.62], [1.38, 9.47, 27.02], [4.19, 9.47, 27.01], [5.58, 12.03, 27.15], [2.84, 14.47, 27.13], [0.14, 14.7, 28.22], [2.72, 11.78, 28.13], [4.84, 12.08, 50.41], [0.56, 7.75, 49.52], [2.03, 12.64, 50.43], [0.12, 9.4, 49.18], [3.05, 10.34, 49.05], [3.35, 11.99, 49.49], [4.27, 9.48, 48.16], [3.67, 12.9, 48.0], [0.93, 12.07, 47.97], [4.75, 10.18, 46.65], [0.56, 11.24, 46.5], [1.98, 10.29, 46.18], [0.15, 12.33, 45.19], [2.99, 13.06, 44.88], [2.49, 9.66, 44.63], [4.34, 12.19, 44.17], [3.82, 10.54, 43.91], [1.09, 9.79, 43.59], [4.82, 12.82, 42.61], [0.61, 8.78, 42.26], [2.0, 12.82, 41.91], [0.15, 9.81, 40.93], [2.99, 10.53, 40.62], [2.49, 12.18, 40.37], [4.34, 9.66, 39.9], [3.82, 13.07, 39.65], [1.09, 12.32, 39.33], [4.82, 10.3, 38.35], [0.61, 11.3, 38.0], [2.0, 10.3, 37.65], [0.15, 12.33, 36.67], [2.99, 13.06, 36.36], [2.49, 9.66, 36.11], [4.35, 12.2, 35.64], [3.81, 10.55, 35.36], [1.06, 9.92, 35.08], [4.89, 12.75, 34.08], [0.37, 9.11, 33.7], [1.88, 13.38, 32.97], [4.94, 10.01, 32.6], [2.8, 11.32, 31.3], [2.49, 13.13, 31.33], [3.35, 9.82, 31.89], [4.14, 13.77, 31.06], [1.48, 13.32, 30.0], [4.84, 1.98, 50.41], [0.56, 12.8, 49.52], [2.03, 2.54, 50.43], [0.12, 14.45, 49.18], [3.05, 0.25, 49.05], [3.35, 1.9, 49.49], [4.27, 14.53, 48.16], [3.67, 2.8, 48.0], [0.93, 1.97, 47.97], [4.75, 0.08, 46.65], [0.56, 1.14, 46.5], [1.98, 0.19, 46.18], [0.15, 2.23, 45.19], [2.99, 2.96, 44.88], [2.49, 14.71, 44.63], [4.34, 2.09, 44.17], [3.82, 0.44, 43.91], [1.09, 14.84, 43.59], [4.82, 2.72, 42.61], [0.61, 13.83, 42.26], [2.0, 2.73, 41.91], [0.15, 14.85, 40.93], [2.99, 0.43, 40.62], [2.49, 2.08, 40.37], [4.34, 14.71, 39.9], [3.82, 2.97, 39.65], [1.09, 2.22, 39.33], [4.82, 0.2, 38.35], [0.61, 1.2, 38.0], [2.0, 0.2, 37.65], [0.15, 2.23, 36.67], [2.99, 2.96, 36.36], [2.49, 14.71, 36.11], [4.33, 2.1, 35.64], [3.81, 0.45, 35.42], [1.02, 14.79, 35.21], [4.61, 2.93, 34.14], [0.46, 14.03, 33.75], [1.48, 2.58, 33.0], [5.2, 0.22, 33.08], [2.77, 0.83, 31.41], [1.54, 2.12, 31.29], [4.42, 0.32, 31.53], [1.89, 3.41, 30.28], [0.04, 1.24, 30.64], [4.84, 7.03, 50.41], [0.56, 2.7, 49.52], [2.03, 7.59, 50.43], [0.12, 4.36, 49.18], [3.05, 5.29, 49.05], [3.35, 6.95, 49.49], [4.27, 4.43, 48.16], [3.67, 7.85, 48.0], [0.93, 7.02, 47.97], [4.75, 5.13, 46.65], [0.56, 6.19, 46.5], [1.98, 5.24, 46.18], [0.15, 7.28, 45.19], [2.99, 8.01, 44.88], [2.49, 4.61, 44.63], [4.34, 7.14, 44.17], [3.82, 5.49, 43.91], [1.09, 4.74, 43.59], [4.82, 7.77, 42.61], [0.61, 3.73, 42.26], [2.0, 7.78, 41.91], [0.15, 4.76, 40.93], [2.99, 5.48, 40.62], [2.49, 7.13, 40.37], [4.34, 4.61, 39.9], [3.82, 8.02, 39.65], [1.09, 7.27, 39.33], [4.82, 5.25, 38.35], [0.61, 6.25, 38.0], [2.0, 5.25, 37.65], [0.15, 7.28, 36.67], [2.99, 8.01, 36.36], [2.49, 4.61, 36.11], [4.36, 7.13, 35.64], [3.82, 5.51, 35.4], [1.12, 4.69, 35.05], [4.96, 7.76, 34.1], [0.46, 3.82, 33.68], [1.94, 8.76, 32.79], [0.07, 5.1, 32.61], [3.29, 6.22, 32.03], [2.17, 7.35, 31.44], [4.82, 5.52, 31.1], [3.2, 8.62, 30.63], [0.6, 7.09, 30.8]], "largest_force_eV_per_A": 0.049}, "notes_on_the_results": {"warnings": ["Alone, the slab of BaSiN₂ has states deep in its gap, as a face that isn't fully reconstructed does. Its bare levels, the dipole and the work may therefore be far from a real surface's, and so may the line-up where the crystals hardly bond.", "Alone, the slab of GeO₂ has states deep in its gap, as a face that isn't fully reconstructed does. Its bare levels, the dipole and the work may therefore be far from a real surface's, and so may the line-up where the crystals hardly bond.", "The joined cell has next to no gap in r²SCAN, so the offsets depend on how the states there are filled.", "The joined cell has rearranged, moving an atom of O in GeO₂ by 2.2 Å, and another search could end elsewhere.", "The crystals have begun to react or mix, and the values include that. These atoms have lost at least half of their shortest bonds to their own crystal, and are bonded to the other: 1 O of GeO₂ (from Ge to Ba).", "Alone, the slab of GeO₂ has rearranged, moving an atom of O by 2.5 Å, much as in the joined cell. Its bare levels are that slab's, and the work is measured against it."]}, "run_times": ["structure search with the learned potential PET-MAD and D3 (263 atoms): 1,640 s on 16 vCPUs (AMD EPYC).", "r²SCAN+rVV10 potentials and edges of a bulk crystal in our DFT code, 2 runs (9 to 16 atoms): 4 to 5 s each on 16 vCPUs (AMD EPYC).", "HSE06 band edges of a bulk crystal in our DFT code, 2 runs (9 to 16 atoms): 9 to 11 s each on 16 vCPUs (AMD EPYC, Intel Xeon).", "r²SCAN+rVV10 relaxation of a slab in our DFT code, 5 runs (128 to 263 atoms): 131 to 1,828 s each on 16 vCPUs (AMD EPYC, Intel Xeon).", "r²SCAN+rVV10 single point of a slab in our DFT code, 5 runs (128 to 263 atoms): 42 to 598 s each on 16 vCPUs (AMD EPYC, Intel Xeon)."]}